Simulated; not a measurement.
{"material": "R-3m KLaS₂(10-14) on F-43m AlAs(110)", "family": "junctions of semiconductors and insulators", "design": {"substrate": "AlAs", "film": "KLaS2", "fit": 1}, "method": "One abrupt interface between two stoichiometric slabs in vacuum, at 0 K, with the film strained to the substrate. Each crystal was relaxed beforehand in r²SCAN+rVV10 in VASP. The learned potential PET-MAD ranked its faces and endings, and with D3 chose the arrangement, and but for a ferromagnet set the film's thinning and inner displacements and each slab's far face, which DFT holds as they are. r²SCAN+rVV10 in our DFT code (PAW, 480 eV, dipole correction) relaxed up to 6 Å on each side of the interface, and the same atoms of each slab alone, for up to three pairs of endings. The values are those of the pair with the highest work of separation less what its two cuts cost in the potential. Band edges are those of the unstrained bulk crystals in HSE06, plus any spin–orbit shift from r²SCAN in VASP, lined up by the atoms' potentials in each slab's middle, and followed to the interface along any field there.", "check_against_measurements": {"summary": "The valence offsets were compared with published measurements on 103 pairs, whatever face was measured, and the conduction offsets on 40, many of them derived from measured gaps. They were 0.91 and 0.93 eV off (root mean square). Half of the valence offsets were within 0.38 eV, but 19 missed by over 1 eV, and the worst by 3.9 eV. Sorted afterwards, those with a face that is said to be made neutral by a partly filled plane, or with a warning of a field, did no better than predicting no change, and those with a gap of over 6 eV were about 1.2 eV off. The work and the dipole are unchecked. About a fifth of the library was added after this comparison: most of its magnets, ordered alloys and semimetals, every crystal of over 24 atoms, and those with Pr, Nd or a noble gas.", "properties": {"valence offset": {"bar": "missed, with a mean error in a change of 0.92 eV, against a bar of 0.35 and 1.76 for predicting no change", "least_change_taken_as_resolved": "0.95 eV"}, "conduction offset": {"bar": "missed, with a mean error in a change of 0.70 eV, against a bar of 0.35 and 1.42 for predicting no change", "least_change_taken_as_resolved": "0.95 eV"}}}, "known_limit": "Our DFT code often warns that a k-mesh, which is shifted off Γ, lacks the crystal's symmetry. For 107 bulk crystals with that warning, the HSE06 gaps were within 0.1 eV of VASP's. Its effect on the slabs is untested.", "warnings": ["Nothing tests whether the two crystals would react, or whether this interface could be grown. Other faces, endings or oxygen contents can give very different values."], "substrate": {"formula": "AlAs", "space_group": "F-43m", "lattice_lengths_A": [5.667, 5.667, 5.667], "face": "(110)", "cells_in_the_ending": 1, "outer_planes_before_relaxing": "AlAs, AlAs at 2.0 Å", "hse06_gap_eV": 1.98, "spin_orbit_coupling_included": true, "bare_ionisation_energy_eV": 5.74, "bare_electron_affinity_eV": 3.76}, "film": {"formula": "KLaS2", "space_group": "R-3m", "lattice_lengths_A": [4.272, 4.272, 21.785], "face": "(10-14)", "cells_in_the_ending": 1, "outer_planes_before_relaxing": "KLaS, S at 0.3 Å", "hse06_gap_eV": 3.45, "spin_orbit_coupling_included": true, "bare_ionisation_energy_eV": 5.47, "bare_electron_affinity_eV": 2.02}, "fit": "3 cells of KLaS₂(10-14) on 5 of AlAs(110), with [3-2-1-1] along [1-11], in 113.6 Å² and 162 atoms; the film is strained by +4.5% and −3.4% in the plane and +0.0% along its normal", "values": {"valence_offset_eV": -1.2, "conduction_offset_eV": 0.26, "work_of_separation_J_per_m2": 0.57, "shortest_distance_across_A": 2.3, "interface_dipole_eV": -1.48, "alignment": "straddling (type I), with the lower conduction edge in AlAs and the higher valence edge in AlAs"}, "standard_errors": {}, "definitions": {"valence_offset_eV": "The film's valence edge less the substrate's.", "conduction_offset_eV": "The film's conduction edge less the substrate's.", "work_of_separation_J_per_m2": "The energy to part the interface into two relaxed slabs, with the film still strained.", "shortest_distance_across_A": "The shortest distance between an atom of the substrate and one of the film.", "interface_dipole_eV": "How far joining raises the film's levels against the substrate's, from where a common vacuum level puts them."}, "search": ["the learned potential PET-MAD, with D3's dispersion, relaxed 32 placings, and has a work of separation of 0.54 J/m² for this one", "AlAs ends, before relaxing and in one cell of its face, in AlAs, AlAs at 2.0 Å", "KLaS₂ ends, before relaxing and in one cell of its face, in KLaS, S at 0.3 Å"], "other_endings": [], "bonding": "shortest distance across 2.30 Å (S–Al, the film's atom first); contacts within 1.17 times their covalent radii and 0.7 Å of both atoms' shortest: S–Al 1.8 per nm² at 2.30–2.34 Å, La–As 2.6 per nm² at 3.02–3.48 Å, K–As 3.5 per nm² at 3.37–3.59 Å, K–Al 1.8 per nm² at 3.72–3.74 Å", "structure": {"cell_A": [[-8.015, 5.667, 0.0], [-4.007, -11.334, 0.0], [0.0, 0.0, 48.0]], "symbols": "Al As Al As Al As Al As Al As Al As Al As Al As Al As Al As Al As Al As Al As Al As Al As Al As Al As Al As Al As Al As Al As Al As Al As Al As Al As Al As Al As Al As Al As Al As Al As Al As Al As Al As Al As Al As Al As Al As Al As Al As Al As Al As Al As Al As Al As S K La S S K La S S K La S S K La S S K La S S K La S S K La S S K La S S K La S S K La S S K La S S K La S S K La S S K La S S K La S S K La S S K La S S K La S", "substrate_atoms": 90, "positions_from_the_learned_potential_A": [[-8.02, -6.1, 7.36], [-6.01, -1.59, 6.68], [-6.01, -2.82, 8.8], [-8.02, -4.24, 8.91], [-8.01, -5.68, 10.91], [-6.01, -1.44, 10.87], [-6.01, -2.83, 12.9], [-8.01, -4.25, 12.9], [-8.01, -5.67, 14.9], [-6.01, -1.42, 14.9], [-6.01, -2.83, 16.9], [-8.01, -4.25, 16.9], [-8.0, -5.65, 18.88], [-6.01, -1.47, 18.95], [-5.93, -2.79, 21.07], [-7.96, -4.21, 20.89], [-8.08, -6.16, 22.29], [-5.94, -1.37, 23.1], [-8.02, -0.43, 7.36], [-6.01, 4.08, 6.68], [-6.01, 2.85, 8.8], [-8.02, 1.43, 8.91], [-8.01, -0.01, 10.91], [-6.01, 4.22, 10.87], [-6.01, 2.83, 12.9], [-8.01, 1.42, 12.9], [-8.01, 0.0, 14.9], [-10.02, -7.08, 14.9], [-6.01, 2.83, 16.9], [-8.01, 1.42, 16.9], [-8.0, -0.01, 18.91], [-10.01, -7.08, 18.9], [-6.08, 2.83, 20.92], [-8.04, 1.39, 20.92], [-8.06, -0.0, 22.95], [-6.07, 4.11, 23.03], [-4.01, -6.1, 7.36], [-2.01, -1.59, 6.68], [-2.0, -2.82, 8.8], [-4.01, -4.24, 8.91], [-4.01, -5.68, 10.91], [-2.0, -1.44, 10.87], [-2.0, -2.83, 12.9], [-4.01, -4.25, 12.9], [-4.01, -5.67, 14.9], [-2.0, -1.42, 14.9], [-2.0, -2.83, 16.9], [-4.01, -4.25, 16.9], [-4.0, -5.61, 18.99], [-2.02, -1.47, 18.94], [-2.03, -2.88, 20.99], [-4.02, -4.34, 21.17], [-4.09, -6.06, 23.13], [-1.97, -1.48, 23.02], [-4.01, -0.43, 7.36], [-6.01, -7.25, 6.68], [-6.01, -8.49, 8.8], [-4.01, 1.43, 8.91], [-4.01, -0.01, 10.91], [-6.01, -7.11, 10.87], [-6.01, -8.5, 12.9], [-4.01, 1.42, 12.9], [-4.01, 0.0, 14.9], [-6.01, -7.08, 14.9], [-6.01, -8.5, 16.9], [-4.01, 1.42, 16.9], [-4.02, -0.05, 18.84], [-5.99, -7.05, 18.88], [-6.03, -8.51, 20.83], [-4.04, 1.47, 20.75], [-3.95, -0.33, 22.31], [-6.14, -7.39, 22.96], [-8.02, 5.24, 7.36], [-10.02, -1.59, 6.68], [-10.02, -2.82, 8.8], [-4.01, -9.91, 8.91], [-8.01, 5.65, 10.91], [-10.02, -1.44, 10.87], [-10.02, -2.83, 12.9], [-4.01, -9.92, 12.9], [-4.01, -11.33, 14.9], [-10.02, -1.42, 14.9], [-10.02, -2.83, 16.9], [-4.01, -9.92, 16.9], [-0.02, -0.04, 18.84], [-10.02, -1.4, 18.9], [-9.98, -2.81, 20.89], [-4.0, -9.86, 20.78], [-8.02, 5.28, 22.24], [-9.95, -1.6, 22.95], [-0.38, -0.47, 41.32], [-9.21, -7.29, 41.27], [-3.16, 0.17, 41.06], [-6.04, -8.46, 41.03], [-3.26, 0.33, 38.28], [-8.12, 4.87, 38.16], [-6.14, -8.31, 38.18], [-8.99, -7.56, 38.01], [-6.18, -8.25, 35.28], [-3.04, 0.07, 35.12], [-9.05, -7.49, 35.12], [-7.91, 4.61, 34.95], [-9.14, -7.41, 32.22], [-5.99, -8.53, 32.06], [-8.0, 4.69, 32.06], [-2.85, -0.22, 31.89], [-8.08, 4.74, 29.16], [-8.91, -7.71, 29.06], [-2.9, -0.11, 29.0], [-5.74, -8.76, 28.82], [-2.88, -0.01, 26.16], [-7.82, 4.34, 25.87], [-5.91, -8.69, 25.93], [-4.61, 3.21, 26.07], [-4.39, -2.36, 41.32], [-9.21, 2.16, 41.27], [-7.17, -1.72, 41.06], [-6.04, 0.99, 41.03], [-7.27, -1.56, 38.28], [-4.12, -2.68, 38.16], [-6.14, 1.13, 38.18], [-8.99, 1.88, 38.01], [-6.18, 1.19, 35.28], [-7.05, -1.82, 35.12], [-9.05, 1.95, 35.12], [-3.9, -2.95, 34.95], [-9.14, 2.04, 32.22], [-5.99, 0.91, 32.06], [-3.99, -2.87, 32.06], [-6.86, -2.11, 31.89], [-4.01, -2.77, 29.16], [-8.94, 1.75, 29.03], [-6.91, -2.04, 29.02], [-5.8, 0.62, 28.79], [-7.0, -2.03, 26.29], [-3.87, -2.87, 25.49], [-5.68, 0.62, 25.92], [-8.35, 1.15, 24.94], [-8.39, -4.25, 41.32], [-5.2, -5.4, 41.27], [-11.17, -3.61, 41.06], [-10.05, -0.9, 41.03], [-3.26, -9.12, 38.28], [-8.12, -4.57, 38.16], [-10.14, -0.76, 38.18], [-4.99, -5.67, 38.01], [-10.19, -0.7, 35.28], [-11.06, -3.71, 35.12], [-5.05, -5.6, 35.12], [-7.91, -4.84, 34.95], [-5.13, -5.52, 32.22], [-10.0, -0.98, 32.06], [-8.0, -4.76, 32.06], [-10.86, -3.99, 31.89], [-8.07, -4.7, 29.17], [-4.9, -5.74, 28.9], [-10.94, -3.92, 28.98], [-9.8, -1.24, 28.82], [-11.07, -3.86, 26.14], [-7.95, -5.01, 25.82], [-9.75, -1.32, 25.93], [-4.4, -5.85, 25.46]], "relaxed_positions_A": [[-8.02, -6.1, 7.36], [-6.01, -1.59, 6.68], [-6.01, -2.82, 8.8], [-8.02, -4.24, 8.91], [-8.01, -5.68, 10.91], [-6.01, -1.44, 10.87], [-6.01, -2.83, 12.9], [-8.01, -4.25, 12.9], [-8.01, -5.67, 14.9], [-6.01, -1.42, 14.9], [-6.01, -2.83, 16.9], [-8.01, -4.25, 16.9], [-8.0, -5.66, 18.89], [-6.02, -1.47, 18.95], [-5.92, -2.78, 21.07], [-7.96, -4.21, 20.9], [-8.07, -6.15, 22.31], [-5.95, -1.37, 23.11], [-8.02, -0.43, 7.36], [-6.01, 4.08, 6.68], [-6.01, 2.85, 8.8], [-8.02, 1.43, 8.91], [-8.01, -0.01, 10.91], [-6.01, 4.22, 10.87], [-6.01, 2.83, 12.9], [-8.01, 1.42, 12.9], [-8.01, 0.0, 14.9], [-10.02, -7.08, 14.9], [-6.01, 2.83, 16.9], [-8.01, 1.42, 16.9], [-8.0, -0.01, 18.92], [-10.01, -7.08, 18.9], [-6.08, 2.83, 20.92], [-8.04, 1.39, 20.93], [-8.06, 0.0, 22.97], [-6.07, 4.09, 23.02], [-4.01, -6.1, 7.36], [-2.01, -1.59, 6.68], [-2.0, -2.82, 8.8], [-4.01, -4.24, 8.91], [-4.01, -5.68, 10.91], [-2.0, -1.44, 10.87], [-2.0, -2.83, 12.9], [-4.01, -4.25, 12.9], [-4.01, -5.67, 14.9], [-2.0, -1.42, 14.9], [-2.0, -2.83, 16.9], [-4.01, -4.25, 16.9], [-4.0, -5.61, 19.0], [-2.02, -1.47, 18.94], [-2.03, -2.88, 21.0], [-4.02, -4.34, 21.18], [-4.08, -6.06, 23.15], [-1.97, -1.49, 23.03], [-4.01, -0.43, 7.36], [-6.01, -7.25, 6.68], [-6.01, -8.49, 8.8], [-4.01, 1.43, 8.91], [-4.01, -0.01, 10.91], [-6.01, -7.11, 10.87], [-6.01, -8.5, 12.9], [-4.01, 1.42, 12.9], [-4.01, 0.0, 14.9], [-6.01, -7.08, 14.9], [-6.01, -8.5, 16.9], [-4.01, 1.42, 16.9], [-4.03, -0.05, 18.84], [-5.99, -7.05, 18.88], [-6.03, -8.51, 20.84], [-4.03, 1.47, 20.77], [-3.95, -0.32, 22.35], [-6.13, -7.38, 22.97], [-8.02, 5.24, 7.36], [-10.02, -1.59, 6.68], [-10.02, -2.82, 8.8], [-4.01, -9.91, 8.91], [-8.01, 5.65, 10.91], [-10.02, -1.44, 10.87], [-10.02, -2.83, 12.9], [-4.01, -9.92, 12.9], [-4.01, -11.33, 14.9], [-10.02, -1.42, 14.9], [-10.02, -2.83, 16.9], [-4.01, -9.92, 16.9], [-0.02, -0.04, 18.85], [-10.02, -1.4, 18.9], [-9.98, -2.81, 20.9], [-3.99, -9.85, 20.79], [-8.01, 5.29, 22.27], [-9.94, -1.6, 22.95], [-0.38, -0.47, 41.34], [-9.22, -7.29, 41.28], [-3.16, 0.16, 41.08], [-6.05, -8.46, 41.05], [-3.26, 0.33, 38.3], [-8.13, 4.87, 38.18], [-6.14, -8.32, 38.2], [-9.0, -7.56, 38.03], [-6.19, -8.26, 35.3], [-3.05, 0.06, 35.13], [-9.06, -7.49, 35.13], [-7.92, 4.6, 34.97], [-9.14, -7.41, 32.24], [-6.0, -8.54, 32.07], [-8.0, 4.68, 32.07], [-2.85, -0.22, 31.91], [-8.09, 4.75, 29.16], [-8.91, -7.71, 29.08], [-2.9, -0.11, 29.02], [-5.74, -8.76, 28.82], [-2.89, 0.01, 26.14], [-7.82, 4.35, 25.89], [-5.89, -8.69, 25.95], [-4.61, 3.22, 26.08], [-4.39, -2.36, 41.34], [-9.22, 2.16, 41.28], [-7.17, -1.73, 41.08], [-6.05, 0.98, 41.05], [-7.27, -1.56, 38.3], [-4.12, -2.69, 38.18], [-6.14, 1.13, 38.2], [-9.0, 1.88, 38.03], [-6.19, 1.19, 35.3], [-7.05, -1.83, 35.13], [-9.06, 1.95, 35.13], [-3.91, -2.95, 34.97], [-9.14, 2.04, 32.24], [-6.0, 0.91, 32.07], [-4.0, -2.87, 32.07], [-6.86, -2.11, 31.91], [-4.01, -2.77, 29.15], [-8.94, 1.75, 29.05], [-6.91, -2.05, 29.04], [-5.8, 0.62, 28.79], [-7.01, -2.03, 26.28], [-3.88, -2.87, 25.52], [-5.69, 0.63, 25.95], [-8.37, 1.16, 24.94], [-8.4, -4.25, 41.34], [-5.21, -5.4, 41.28], [-11.18, -3.62, 41.08], [-10.06, -0.91, 41.05], [-3.26, -9.12, 38.3], [-8.13, -4.58, 38.18], [-10.15, -0.76, 38.2], [-4.99, -5.68, 38.03], [-10.2, -0.7, 35.3], [-11.06, -3.71, 35.13], [-5.05, -5.61, 35.13], [-7.92, -4.84, 34.97], [-5.13, -5.52, 32.24], [-10.01, -0.98, 32.07], [-8.0, -4.76, 32.07], [-10.87, -4.0, 31.91], [-8.08, -4.7, 29.17], [-4.9, -5.74, 28.93], [-10.93, -3.93, 29.0], [-9.8, -1.24, 28.82], [-11.07, -3.86, 26.14], [-7.95, -5.01, 25.85], [-9.75, -1.31, 25.96], [-4.41, -5.85, 25.45]], "largest_force_eV_per_A": 0.076}, "run_times": ["structure search with the learned potential PET-MAD and D3 (162 atoms): 266 s on 16 vCPUs (AMD EPYC).", "r²SCAN+rVV10 potentials and edges of a bulk crystal in our DFT code, 2 runs (2 to 4 atoms): 4 to 7 s each on 16 vCPUs (AMD EPYC).", "HSE06 band edges of a bulk crystal in our DFT code, 2 runs (2 to 4 atoms): 6 to 8 s each on 16 vCPUs (AMD EPYC).", "r²SCAN+rVV10 relaxation of a slab in our DFT code, 3 runs (72 to 162 atoms): 48 to 237 s each on 16 vCPUs (AMD EPYC).", "r²SCAN+rVV10 single point of a slab in our DFT code, 3 runs (72 to 162 atoms): 34 to 83 s each on 16 vCPUs (AMD EPYC)."]}